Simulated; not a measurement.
{"formula": "Fr2NaTlF6", "space_group": "Fm-3m", "property": "Bader charges", "method": {"name": "r²SCAN, with Bader's analysis of the density", "program": "our DFT code", "known_error": "In our tests on over 100 crystals, our DFT code's and VASP's mean charges of an element differed by 0.01 e in the median, and by about 0.3 e at most, in perchlorates, where our DFT code's match a calculation with all the electrons."}, "notes": ["A Bader charge is not an oxidation state: in a salt it's usually smaller, and in an alloy it also counts how the atoms share the space.", "Our own script averages the atoms' charges, and gives any maximum of the density on a bond between two like atoms of a non-metal or metalloid to those atoms.", "The values leave out spin–orbit coupling.", "The remaining notes are on the crystal's structure and ground state.", "Nearly all the compounds of Fr from which the hull is built are copies of like elements' compounds, so a missing competing phase is likelier than usual.", "The gap of a halide in r²SCAN is typically 25 to 35% too narrow, by our tests.", "With spin–orbit coupling a gap in r²SCAN is usually too narrow, so it needn't be nearer the real one than the gap without."], "values": {"mean_charges_e": {"Fr": 0.94, "Na": 0.91, "Tl": 1.89, "F": -0.78}, "mean_basin_volumes_Å3": {"Fr": 35.6, "Na": 8.6, "Tl": 14.6, "F": 15.7}}, "structure": {"cell": {"a": 9.101}, "sites": [["Fr", "8c", 0.25, 0.25, 0.25], ["Na", "4a", 0, 0, 0], ["Tl", "4b", 0.5, 0.5, 0.5], ["F", "24e", 0.2597, 0, 0]], "relaxed_in": "r²SCAN", "starting_structure": "a guess, made by putting other elements into another crystal's structure, with its cell estimated from like compounds, by learned potentials and a fit to DFT's volumes"}, "ground_state": {"method": "r²SCAN", "program": "our DFT code", "energy_above_hull_meV_per_atom": 0, "magnetic_order": "none"}, "run_times": {"this_property": ["Our DFT code, r²SCAN single point with Bader charges (10 atoms, 6×6×6 k-mesh): 13 s on 4 vCPUs (Intel Xeon)."]}}